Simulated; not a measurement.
{"series": "Adsorption of NH3 on AlN(10-10)", "what_changes": "how the surface is ended", "about": "These values are gathered from the members' own records, and the series may have further members that aren't given here. A pair of members is compared in the methods that have both. The methods disagree on it if two put it in opposite orders, each by more than any stated margin, and it's otherwise too close to tell if one is within that margin. Signs are counted likewise. A percentage is null where the mean size is within the margin. Agreement between methods doesn't show that they're right.", "quantities": [{"quantity": "adsorption energy, in eV", "methods_and_checks": ["Plane-wave PAW DFT, with one adsorbate in a periodic slab's cell. A learned potential proposed the poses, r²SCAN+rVV10 relaxed the best, and the other functionals took its lowest structure, which they relaxed again on metals and left as it was elsewhere, so another form may be lower in them. Each value is for the lowest structure found in which the adsorbate stays whole, counted from the clean slab and the free adsorbate, and is negative for binding. A member that reacted in every start, or in effect in its lowest structure, is missing. Reactions weren't searched for and no barrier was calculated, so a member with no remark on a lower product may be only metastable too. Members can also differ in their cell, as each one's coverage shows, and unlike surfaces in their slab's thickness and in how fully they're ended."], "members": [{"member": "bare AlN(10-10)", "note": "1.1 per nm²; N bonded to the surface's Al at 1.99 Å, hydrogen-bonded; its class is unchecked against measurements", "r²SCAN+rVV10": -1.94, "rev-vdW-DF2": -1.8, "RPBE-D3": -1.73, "HSE06-D3": -1.95, "ωB97M-V": -1.88}, {"member": "AlN(10-10), with one F on each top Al and one H on each top N", "note": "1.1 per nm²; hydrogen-bonded; its class is unchecked against measurements", "r²SCAN+rVV10": -0.67, "rev-vdW-DF2": -0.61, "RPBE-D3": -0.61, "HSE06-D3": -0.66, "ωB97M-V": -0.65}, {"member": "AlN(10-10), with one NH₂ on each top Al and one H on each top N", "note": "1.1 per nm²; hydrogen-bonded; its class is unchecked against measurements", "r²SCAN+rVV10": -0.36, "rev-vdW-DF2": -0.32, "RPBE-D3": -0.34, "HSE06-D3": -0.36, "ωB97M-V": -0.34}, {"member": "AlN(10-10), with one OH on each top Al and one H on each top N", "note": "1.1 per nm²; hydrogen-bonded; counted from a metastable form of the clean slab; its class is unchecked against measurements", "r²SCAN+rVV10": -0.49, "rev-vdW-DF2": -0.46, "RPBE-D3": -0.44, "HSE06-D3": -0.49, "ωB97M-V": -0.45}], "agreement": {"margin": 0.05, "all methods": {"on_each_member's_sign": {"agree": 4, "disagree": 0}, "on_each_pair's_order": {"agree": 6, "disagree": 0}}, "rev-vdW-DF2 against r²SCAN+rVV10": {"on_each_member's_sign": {"agree": 4, "disagree": 0}, "on_each_pair's_order": {"agree": 6, "disagree": 0}, "mean_difference": 0.0675, "mean_absolute_difference_as_percent_of_the_mean_size": 7.8, "mean_absolute_difference_in_changes_between_members_as_percent_of_their_mean_size": 7.1}, "RPBE-D3 against r²SCAN+rVV10": {"on_each_member's_sign": {"agree": 4, "disagree": 0}, "on_each_pair's_order": {"agree": 6, "disagree": 0}, "mean_difference": 0.085, "mean_absolute_difference_as_percent_of_the_mean_size": 9.8, "mean_absolute_difference_in_changes_between_members_as_percent_of_their_mean_size": 11.8}, "HSE06-D3 against r²SCAN+rVV10": {"on_each_member's_sign": {"agree": 4, "disagree": 0}, "on_each_pair's_order": {"agree": 6, "disagree": 0}, "mean_difference": 0.0, "mean_absolute_difference_as_percent_of_the_mean_size": 0.6, "mean_absolute_difference_in_changes_between_members_as_percent_of_their_mean_size": 1.2}, "ωB97M-V against r²SCAN+rVV10": {"on_each_member's_sign": {"agree": 4, "disagree": 0}, "on_each_pair's_order": {"agree": 6, "disagree": 0}, "mean_difference": 0.035, "mean_absolute_difference_as_percent_of_the_mean_size": 4.0, "mean_absolute_difference_in_changes_between_members_as_percent_of_their_mean_size": 2.8}}}]}